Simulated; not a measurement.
{"formula": "Ba3UVS6", "space_group": "R-3c", "property": "a calculation that gave no result", "of": {"calculation": "harmonic phonons", "settings": {"functional": "r2SCAN", "listed": true}}, "method": {"name": "harmonic phonons, for the crystal as relaxed in r²SCAN+rVV10", "program": "dft"}, "notes": ["The remaining notes are on the crystal's structure and ground state.", "A partly filled 5f shell has several states in r²SCAN, and a calculation can end in one that is up to 0.1 eV per atom above the lowest, with another gap and another ranking of the magnetic orders.", "The ground state's moments on uranium are the spins alone, without the orbital moments that spin–orbit coupling brings. The real moments on uranium, and their order, may be quite different, or they may vanish.", "r²SCAN puts the filled 5f levels of uranium too high and the empty ones too low, so the real gap may be much wider than r²SCAN's.", "r²SCAN+rVV10 can choose the wrong magnetic order, or give one to a crystal that really has none."], "caution": "The crystal's structure or ground state is in some doubt; see the notes after the results.", "structure": {"cell": {"a": 12.01, "c": 13.556}, "sites": [["Ba", "18e", 0.3779, 0, 0.25], ["U", "6a", 0, 0, 0.25], ["V", "6b", 0, 0, 0], ["S", "36f", 0.0247, 0.1782, 0.3855]], "relaxed_in": "r²SCAN+rVV10", "starting_structure": "a guess, made by putting other elements into another crystal's structure, and relaxing or resizing it with learned potentials"}, "ground_state": {"method": "r²SCAN+rVV10", "program": "dft", "energy_above_hull_meV_per_atom": 0, "magnetic_order": "antiferromagnetic"}, "notes_on_the_results": {"notes": ["It was stopped before it finished.", "The remaining notes are on the crystal's structure and ground state.", "A distortion to a lower symmetry shifts atoms by up to 0.02 Å, which is averaged out in the structure that is given.", "The ground state's band edges weren't searched for again with spin–orbit coupling, so its gap with that may be too wide."]}, "run_times": {"this_calculation": ["r²SCAN+rVV10 single point, 18 runs (44 atoms, 64 k-points, spin-polarised): 4.1 min to 2.0 h each on 16 vCPUs, summing to 11 h.", "r²SCAN+rVV10 single point, 24 runs (spin-polarised): from 36 min (44 atoms, 64 k-points) to 2.0 h (88 atoms, 32 k-points) on 32 vCPUs, summing to 31 h.", "r²SCAN+rVV10 single point, with its SCF unconverged, 73 runs (88 atoms, 32 k-points, spin-polarised): 58 min to 3.0 h each on 32 vCPUs, summing to 142 h.", "r²SCAN+rVV10 single point, with its SCF unconverged, 40 runs (44 atoms, 64 k-points, spin-polarised): 36 min to 2.4 h each on 16 vCPUs, summing to 52 h.", "PBEsol+U single point (44 atoms, 12 k-points, spin-polarised): 25 s on 16 vCPUs (AMD EPYC).", "Together these used 6532 vCPU-hours."]}}